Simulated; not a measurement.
{"step": "CH2NC* + O* → CHNC* + OH*", "face": "Ru(0001)", "method": "r²SCAN+rVV10 single points in two plane-wave PAW programs, our DFT code and VASP 6.6.1 (at 600 eV, mostly on its GW or hard potentials, with real-space projectors and from a rough start in RPBE), on a saddle and the minima on its two sides, as rev-vdW-DF2 made them from a learned potential's path. They share the slab of 64 atoms, the k-mesh and the smearing. Both values are without spin, so that they can be compared. rev-vdW-DF2 found no moment at the saddle, though r²SCAN may have a lower, magnetic state. The minima needn't be the lowest states of the reactants and products, and a star marks what is adsorbed. This tests the programs, and says nothing of the functional's own error.", "bonded": {"before": "C to 3 Ru; N to 1 Ru; C to 1 Ru; O to 3 Ru", "top": "C to 3 Ru; N to 1 Ru; C to 2 Ru; O to 2 Ru", "after": "C to 3 Ru; N to 1 Ru; C to 2 Ru; O to 3 Ru"}, "top_above_the_minimum_before_it_eV": {"our DFT code": 1.156, "VASP": 1.153, "difference": "0.003 eV, 0.3% of their mean size"}, "top_above_the_minimum_after_it_eV": {"our DFT code": 1.117, "VASP": 1.11, "difference": "0.007 eV, 0.6% of their mean size"}, "run_times": ["r²SCAN+rVV10 single point on a slab in our DFT code, with a search for lower electronic states, 3 runs (70 atoms): 189 to 238 s each on 16 vCPUs (AMD EPYC)."]}